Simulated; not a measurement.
{"subject": "Diffusion of O along the Σ11 (332)[1-10] symmetric tilt boundary of Mo (bcc)", "series": ["Solutes and the host's own atoms diffusing along the Σ11 (332)[1-10] symmetric tilt boundary of Mo (bcc), in which the moving element changes", "Diffusion of O along grain boundaries of Mo (bcc), in which the boundary changes", "Diffusion of O along the Σ11 (332)[1-10] symmetric tilt boundary of metals, in which the host changes"], "method": "Plane-wave PAW r²SCAN, at a cutoff of 540 eV, with no spin–orbit coupling, zero-point energy, tunnelling or entropy. The periodic cell has 152 sites and one defect, 10.3 Å from its images. Its size is fixed, as are the atoms at its second boundary, 13.0 Å away. The perfect crystal's cell has 128 sites, and meshes that are about as dense. A learned potential proposed the defect's forms and the hops between them, some of several atoms at once, within about 4.5 Å of the boundary. An optimiser of ours then relaxed on r²SCAN's forces the forms that might be lowest, and the forms and saddles of the lowest routes, aiming at 0.03 eV/Å, on 4 k-points and with a Gaussian smearing of 0.25 eV. Those runs had no spin. For some lesser hop it found only a path that stays under the route's top, and no saddle. Hops in which atoms pass from site to site in a ring round the cell were left out. Each relaxed hop was traced from end to end, in steps that move no atom by more than about 1 Å, so a short one may have no points but its ends and its top. No frequencies were calculated. Each energy is a single point on 24 k-points, with a search for lower electronic states, extrapolated from a smearing of 0.15 eV. There the program solves a few k-points and interpolates to the rest, and the search's trials take a coarser mesh. The other methods are such single points on r²SCAN's deciding structures, on 24 k-points, scaled to their own volume of Mo: PBEsol (510 eV, lengths × 0.9932) and RPBE (510 eV, lengths × 1.008). Lengths, charges and moments are r²SCAN's. A route is a chain of hops that carries O on without end, at least partly along the named direction, and its migration barrier is its highest point over that defect's lowest form. Each activation energy counts from the lowest state in its own cell, so where the boundary binds the mover it can have a higher one than the crystal and still carry more. An activation energy adds the cost of forming that defect from the lowest state of O in the same cell, with the host's atoms taken from or given to the perfect crystal. O was made to travel only as an interstitial.", "known_errors": "In random cases without a gap, a second search, twice as hard and on another potential, changed the easiest direction's value by 0.03 eV on average (2% of the mean value), and by over 0.1 eV in 4 of 32, and the other direction's by 0.02 eV on average (1% of the mean value), and by over 0.1 eV in 3 of 32. In tests, mostly of metals' grain boundaries, a new search in a cell of about twice the area changed the easiest direction's value by 0.15 eV on average (8% of the mean value), and by over 0.1 eV in 7 of 12, and the other direction's by 0.13 eV on average (6% of the mean value), and by over 0.1 eV in 3 of 11. One ordered boundary or interface at 0 K isn't a real one, which is more disordered and has many routes.", "lab_check": "This sort missed its lab check, of activation energies in metals. Differences between guests in one metal were off by 0.41 eV, or 148% of their measured size. Differences between metals' self-diffusion were off by 0.50 eV, or 54% of their measured size. Most guests' measurements are of the triple product, which includes segregation, and were compared with the route's top over the guest in the perfect crystal. The median of three of our higher-energy boundaries stood for a polycrystal. Each was taken in its easiest direction, though a real polycrystal needs the harder ones too.", "clean_boundary": {"method": "r²SCAN", "crystal": "bcc", "sigma": 11, "disorientation_deg": 50.48, "energy_J_m2": 1.934, "excess_volume_A": 0.22, "work_of_separation_J_m2": 4.58, "roomiest_hole_radius_A": 2.0, "roomiest_hole_radius_in_the_bulk_A": 1.76, "repeat_in_coincidence_cells": 1, "found_by": "A search of 5,443 trials on interatomic potentials, ranked by the learned PET-MAD, varied the grains' slide, the boundary's number of atoms and its repeat, at the crystal's composition. r²SCAN relaxed the lowest candidates, and this is the lowest of those that ended soundly, or the simplest that ties with it. Another form lies within 3% of its energy."}, "doubts": ["Some of these results are doubtful; see the notes after them."], "in_the_perfect_crystal": [{"defect": "O on a site", "searched": {"PET-MAD": {"starts": 5, "forms": 1}, "r²SCAN": {"forms": 1}}, "forms": [{"form": "A", "O": {"neighbours_A": {"Mo": [2.03, 2.18, 2.19, 2.19, 2.19]}, "next_atom_beyond_those_A": 3.43, "Voronoi_volume_A3": 13.4, "from_the_nearest_Mo_site_A": 1.3, "Bader_charge_e": -1.2}, "over_the_lowest_form_eV": {"r²SCAN": 0.0}}], "lowest_form_over_the_lowest_state_of_O_here_eV": {"r²SCAN": 0.33, "PBEsol": 0.28, "RPBE": 0.25}}, {"defect": "O as an interstitial", "searched": {"PET-MAD": {"starts": 22, "forms": 2, "paths": 24}, "r²SCAN": {"forms": 1, "paths": 1, "further_tops_looked_at": 3}}, "forms": [{"form": "A", "O": {"neighbours_A": {"Mo": [1.93, 1.93, 2.19, 2.22, 2.27, 2.31]}, "next_atom_beyond_those_A": 3.49, "Voronoi_volume_A3": 9.8, "Bader_charge_e": -1.29}, "over_the_lowest_form_eV": {"r²SCAN": 0.02}}], "lowest_form_over_the_lowest_state_of_O_here_eV": {"r²SCAN": 0.0, "PBEsol": 0.0, "RPBE": 0.0}, "main_hops": [{"hop": 1, "between_forms": ["A", "A"], "atoms_that_move_A": [["O", 1.63]], "O_at_the_top": {"neighbours_A": {"Mo": [1.95, 1.96, 1.97, 1.97]}, "next_atom_beyond_those_A": 2.86, "Voronoi_volume_A3": 10.2, "Bader_charge_e": -1.24}, "top_over_its_two_ends_eV": {"r²SCAN": [-0.02, -0.02]}, "top_over_the_lowest_form_eV": {"r²SCAN": 0.0}}], "lowest_route_in_any_direction": {"hops_in_a_repeat": 2, "repeat_A": 3.15, "highest_hop": 1, "migration_barrier_eV": {"r²SCAN": 0.02, "PBEsol": 0.07, "RPBE": 0.1}}}], "at_the_boundary": [{"defect": "O on a site", "searched": {"PET-MAD": {"starts": 23, "forms": 9}, "r²SCAN": {"forms": 3}}, "forms": [{"form": "A", "O": {"height_A": 0.65, "neighbours_A": {"Mo": [2.01, 2.01, 2.1, 2.11]}, "next_atom_beyond_those_A": 3.41, "Voronoi_volume_A3": 15.3, "from_the_nearest_Mo_site_A": 1.42, "Bader_charge_e": -1.17}, "over_the_lowest_form_eV": {"r²SCAN": 0.0}}]}, {"defect": "O as an interstitial", "searched": {"PET-MAD": {"starts": 76, "forms": 36, "paths": 1557}, "r²SCAN": {"forms": 22, "paths": 20, "further_tops_looked_at": 42}}, "forms": [{"form": "A", "O": {"height_A": 0.65, "neighbours_A": {"Mo": [2.02, 2.08, 2.08, 2.11, 2.12]}, "next_atom_beyond_those_A": 3.43, "Voronoi_volume_A3": 11.3, "Bader_charge_e": -1.24}, "over_the_lowest_form_eV": {"r²SCAN": 0.0}}, {"form": "B", "O": {"height_A": 0.68, "neighbours_A": {"Mo": [2.1, 2.13, 2.14, 2.17, 2.19, 2.27]}, "next_atom_beyond_those_A": 3.35, "Voronoi_volume_A3": 10.6, "Bader_charge_e": -1.26}, "over_the_lowest_form_eV": {"r²SCAN": 0.1}}, {"form": "C", "O": {"height_A": 0.65, "neighbours_A": {"Mo": [2.02, 2.08, 2.1, 2.11, 2.11]}, "next_atom_beyond_those_A": 3.42, "Voronoi_volume_A3": 11.4, "Bader_charge_e": -1.24}, "over_the_lowest_form_eV": {"r²SCAN": 0.14}}, {"form": "D", "O": {"height_A": 0.66, "neighbours_A": {"Mo": [2.02, 2.09, 2.1, 2.1, 2.11]}, "next_atom_beyond_those_A": 3.42, "Voronoi_volume_A3": 11.4, "Bader_charge_e": -1.24}, "over_the_lowest_form_eV": {"r²SCAN": 0.14}}, {"form": "E", "O": {"height_A": 2.02, "neighbours_A": {"Mo": [2.09, 2.11, 2.15, 2.18, 2.18, 2.27]}, "next_atom_beyond_those_A": 3.35, "Voronoi_volume_A3": 10.6, "Bader_charge_e": -1.27}, "over_the_lowest_form_eV": {"r²SCAN": 0.39}}, {"form": "F", "O": {"height_A": 2.02, "neighbours_A": {"Mo": [2.08, 2.11, 2.15, 2.15, 2.17, 2.29]}, "next_atom_beyond_those_A": 3.36, "Voronoi_volume_A3": 10.5, "Bader_charge_e": -1.27}, "host_atoms_well_off_their_sites": 1, "over_the_lowest_form_eV": {"r²SCAN": 0.49}}, {"form": "G", "O": {"height_A": 0.82, "neighbours_A": {"Mo": [1.97, 1.99, 2.03, 2.29, 2.29, 2.55]}, "next_atom_beyond_those_A": 2.96, "Voronoi_volume_A3": 10.3, "Bader_charge_e": -1.27}, "over_the_lowest_form_eV": {"r²SCAN": 1.78}}], "lowest_form_over_the_lowest_state_of_O_here_eV": {"r²SCAN": 0.0, "PBEsol": 0.0, "RPBE": 0.0}, "main_hops": [{"hop": 1, "between_forms": ["C", "D"], "atoms_that_move_A": [["Mo", 0.4]], "Mo_at_the_top": {"height_A": 0.49, "neighbours_A": {"Mo": [2.66, 2.69, 2.82, 2.82, 2.88, 2.98, 2.99, 3.0, 3.04, 3.27, 3.33]}, "next_atom_beyond_those_A": 3.36, "Voronoi_volume_A3": 18.1, "Bader_charge_e": 0.07}, "top": "Its higher end, as no barrier was found between the two.", "top_over_its_two_ends_eV": {"r²SCAN": [0.0, 0.0]}, "top_over_the_lowest_form_eV": {"r²SCAN": 0.14}}, {"hop": 2, "between_forms": ["E", "F"], "atoms_that_move_A": [["Mo", 0.47]], "Mo_at_the_top": {"height_A": 0.89, "neighbours_A": {"Mo": [2.64, 2.65, 2.79, 2.83, 2.83, 2.94, 2.99, 3.01, 3.15, 3.2]}, "next_atom_beyond_those_A": 3.33, "Voronoi_volume_A3": 17.9, "Bader_charge_e": 0.1}, "top": "Its higher end, as no barrier was found between the two.", "top_over_its_two_ends_eV": {"r²SCAN": [0.1, 0.0]}, "top_over_the_lowest_form_eV": {"r²SCAN": 0.49}}, {"hop": 3, "between_forms": ["D", "B"], "atoms_that_move_A": [["O", 1.78]], "O_at_the_top": {"height_A": 0.1, "neighbours_A": {"Mo": [1.94, 1.99, 2.24, 2.26]}, "next_atom_beyond_those_A": 2.7, "Voronoi_volume_A3": 11.9, "Bader_charge_e": -1.21}, "top_over_its_two_ends_eV": {"r²SCAN": [0.84, 0.88]}, "top_over_the_lowest_form_eV": {"r²SCAN": 0.98}}, {"hop": 4, "between_forms": ["E", "E"], "atoms_that_move_A": [["O", 1.61]], "O_at_the_top": {"height_A": 2.22, "neighbours_A": {"Mo": [2.02, 2.08, 2.16, 2.43, 2.44]}, "next_atom_beyond_those_A": 2.81, "Voronoi_volume_A3": 11.8, "Bader_charge_e": -1.21}, "top_over_its_two_ends_eV": {"r²SCAN": [0.76, 0.76]}, "top_over_the_lowest_form_eV": {"r²SCAN": 1.16}}, {"hop": 5, "between_forms": ["C", "B"], "atoms_that_move_A": [["O", 1.9]], "O_at_the_top": {"height_A": 0.7, "neighbours_A": {"Mo": [1.99, 2.02, 2.05]}, "next_atom_beyond_those_A": 2.43, "Voronoi_volume_A3": 11.6, "Bader_charge_e": -1.22}, "top_over_its_two_ends_eV": {"r²SCAN": [1.15, 1.19]}, "top_over_the_lowest_form_eV": {"r²SCAN": 1.29}}, {"hop": 6, "between_forms": ["E", "G"], "atoms_that_move_A": [["O", 1.94]], "O_at_the_top": {"height_A": 1.06, "neighbours_A": {"Mo": [1.97, 1.97, 2.11, 2.13, 2.3]}, "next_atom_beyond_those_A": 2.69, "Voronoi_volume_A3": 10.5, "Bader_charge_e": -1.27}, "top_over_its_two_ends_eV": {"r²SCAN": [1.45, 0.06]}, "top_over_the_lowest_form_eV": {"r²SCAN": 1.84}}], "lowest_route_along_[1-10]": {"hops_in_a_repeat": 4, "repeat_A": {"[1-10]": 4.46, "[11-3]": 0.0}, "highest_hop": 6, "migration_barrier_eV": {"r²SCAN": 1.84, "PBEsol": 1.94, "RPBE": 1.74}}, "lowest_route_along_[11-3]": {"hops_in_a_repeat": 6, "repeat_A": {"[1-10]": 0.0, "[11-3]": 5.22}, "highest_hop": 5, "migration_barrier_eV": {"r²SCAN": 1.29, "PBEsol": 1.3, "RPBE": 1.19}}}], "result": {"in the perfect crystal": {"carried_in_r²SCAN_by": "O as an interstitial", "activation_energy_eV": {"r²SCAN": 0.02, "PBEsol": 0.07, "RPBE": 0.1}}, "along [1-10]": {"carried_in_r²SCAN_by": "O as an interstitial", "activation_energy_eV": {"r²SCAN": 1.84, "PBEsol": 1.94, "RPBE": 1.74}}, "along [11-3]": {"carried_in_r²SCAN_by": "O as an interstitial", "activation_energy_eV": {"r²SCAN": 1.29, "PBEsol": 1.3, "RPBE": 1.19}}, "segregation_energy_eV_negative_if_bound": {"r²SCAN": -2.6, "PBEsol": -2.57, "RPBE": -2.38}, "easiest_top_over_the_lowest_state_in_the_perfect_crystal_eV": {"r²SCAN": -1.31, "PBEsol": -1.27, "RPBE": -1.19}, "easiest_direction_less_the_perfect_crystal_eV": {"r²SCAN": 1.26, "PBEsol": 1.22, "RPBE": 1.08}, "agreement": "The methods agree on the sign. In r²SCAN, PBEsol and RPBE the activation energy is higher along the boundary. They span 0.18 eV, or 14% of the largest.", "with_the_segregation_energy_counted": {"about": "That difference plus the segregation energy is the change in the activation energy of the flux of O, while it's dilute and in equilibrium with the perfect crystal. A strongly bound one soon fills its sites, and then gains less.", "easiest_direction_less_the_perfect_crystal_eV": {"r²SCAN": -1.34, "PBEsol": -1.34, "RPBE": -1.29}, "agreement": "The methods agree on the sign. In r²SCAN, PBEsol and RPBE that flux has a lower activation energy along the boundary. They span 0.05 eV, or 4% of the largest."}, "log10_rates": {"about": "The common logarithm of (kT/h) exp(−E/kT), per second, with that activation energy as E. The prefactor is assumed, and entropies and correlation are left out, so it may be off by a few powers of ten.", "at_100_C": {"easiest direction": {"r²SCAN": -4.5, "PBEsol": -4.7, "RPBE": -3.2, "spread": 1.5}, "perfect crystal": {"r²SCAN": 12.6, "PBEsol": 11.9, "RPBE": 11.5, "spread": 1.1}}, "at_400_C": {"easiest direction": {"r²SCAN": 3.5, "PBEsol": 3.4, "RPBE": 4.2, "spread": 0.8}, "perfect crystal": {"r²SCAN": 13.0, "PBEsol": 12.6, "RPBE": 12.4, "spread": 0.6}}}}, "structures": {"of": "O as an interstitial, at the boundary, relaxed in r²SCAN", "cell_A": [[8.9117, 5.225, 0.0], [-8.9117, 5.225, 0.0], [0.0, 0.0, 25.9668]], "boundary_at_z_A": 12.98, "symbols": "Mo Mo Mo Mo Mo Mo Mo Mo Mo Mo Mo Mo Mo Mo Mo Mo Mo Mo Mo Mo Mo Mo Mo Mo Mo Mo Mo Mo Mo Mo Mo Mo Mo Mo Mo Mo Mo Mo Mo Mo Mo Mo Mo Mo Mo Mo Mo Mo Mo Mo Mo Mo Mo Mo Mo Mo Mo Mo Mo Mo Mo Mo Mo Mo Mo Mo Mo Mo Mo Mo Mo Mo Mo Mo Mo Mo Mo Mo Mo Mo Mo Mo Mo Mo Mo Mo Mo Mo Mo Mo Mo Mo Mo Mo Mo Mo Mo Mo Mo Mo Mo Mo Mo Mo Mo Mo Mo Mo Mo Mo Mo Mo Mo Mo Mo Mo Mo Mo Mo Mo Mo Mo Mo Mo Mo Mo Mo Mo Mo Mo Mo Mo Mo Mo Mo Mo Mo Mo Mo Mo Mo Mo Mo Mo Mo Mo Mo Mo Mo Mo Mo Mo O", "lowest_form_A": [[-4.46, 6.32, 0.65], [-2.23, 10.14, 0.96], [-4.46, 8.68, 1.87], [-4.46, 6.07, 24.1], [-2.23, 7.52, 25.01], [-4.46, 8.94, 25.31], [0.0, 1.1, 0.65], [2.23, 4.91, 0.96], [0.0, 3.46, 1.87], [0.0, 0.85, 24.1], [2.23, 2.3, 25.01], [0.0, 3.71, 25.31], [0.0, 6.32, 0.65], [2.23, 10.14, 0.96], [0.0, 8.68, 1.87], [0.0, 6.07, 24.1], [2.23, 7.52, 25.01], [0.0, 8.94, 25.31], [4.46, 6.32, 0.65], [6.68, 10.14, 0.96], [4.46, 8.68, 1.87], [4.46, 6.07, 24.1], [6.68, 7.52, 25.01], [4.46, 8.94, 25.31], [-2.23, 7.26, 2.45], [-4.46, 5.82, 3.14], [-2.23, 9.63, 3.78], [-4.45, 8.2, 4.48], [-2.23, 6.78, 5.13], [-4.46, 5.35, 5.81], [-2.22, 9.15, 6.48], [-4.45, 7.73, 7.15], [-2.22, 6.3, 7.82], [-4.44, 10.11, 8.47], [-2.22, 8.67, 9.18], [-4.44, 7.26, 9.81], [-2.23, 5.83, 10.52], [-4.41, 9.64, 11.1], [-2.24, 8.18, 12.01], [-4.45, 6.75, 12.33], [-4.57, 9.3, 13.65], [-2.19, 5.47, 13.89], [-4.42, 6.93, 14.87], [-2.25, 8.41, 15.42], [-4.44, 9.86, 16.17], [-2.24, 6.03, 16.79], [-4.45, 7.46, 17.5], [-2.23, 8.89, 18.13], [-4.45, 10.32, 18.82], [-2.23, 6.52, 19.49], [-4.45, 7.95, 20.16], [-2.23, 9.38, 20.83], [-4.46, 5.58, 21.48], [-2.23, 7.01, 22.19], [-4.45, 8.42, 22.82], [-2.23, 9.87, 23.52], [2.23, 2.03, 2.45], [0.0, 0.59, 3.14], [2.23, 4.41, 3.78], [-0.0, 2.98, 4.48], [2.23, 1.56, 5.13], [0.0, 0.13, 5.81], [2.23, 3.93, 6.47], [0.0, 2.51, 7.15], [2.23, 1.08, 7.82], [-0.0, 4.88, 8.47], [2.23, 3.45, 9.18], [-0.01, 2.04, 9.81], [2.23, 0.6, 10.49], [-0.03, 4.42, 11.1], [2.23, 2.95, 11.84], [0.0, 1.52, 12.33], [0.12, 4.08, 13.65], [2.23, 0.31, 13.96], [-0.03, 1.7, 14.88], [2.23, 3.14, 15.53], [-0.02, 4.64, 16.17], [2.23, 0.82, 16.79], [-0.01, 2.24, 17.5], [2.23, 3.67, 18.15], [-0.0, 5.1, 18.82], [2.23, 1.3, 19.49], [-0.0, 2.72, 20.16], [2.23, 4.16, 20.84], [-0.0, 0.35, 21.48], [2.23, 1.79, 22.19], [-0.0, 3.2, 22.82], [2.23, 4.64, 23.52], [2.23, 7.26, 2.45], [-0.0, 5.82, 3.14], [2.23, 9.63, 3.78], [0.0, 8.2, 4.48], [2.23, 6.78, 5.13], [0.0, 5.35, 5.81], [2.23, 9.15, 6.48], [0.0, 7.73, 7.15], [2.23, 6.3, 7.83], [0.0, 10.1, 8.48], [2.23, 8.68, 9.18], [-0.0, 7.27, 9.82], [2.23, 5.82, 10.48], [-0.01, 9.63, 11.11], [2.23, 8.19, 11.93], [0.0, 6.76, 12.34], [0.02, 9.33, 13.62], [2.23, 6.01, 13.79], [-0.04, 6.98, 14.88], [2.23, 8.42, 15.47], [-0.01, 9.84, 16.14], [2.23, 6.04, 16.81], [-0.0, 7.48, 17.49], [2.23, 8.89, 18.14], [0.0, 10.32, 18.81], [2.23, 6.53, 19.48], [-0.0, 7.95, 20.16], [2.23, 9.38, 20.84], [0.0, 5.58, 21.48], [2.23, 7.01, 22.19], [-0.0, 8.42, 22.82], [2.23, 9.87, 23.52], [6.68, 7.26, 2.45], [4.46, 5.82, 3.14], [6.68, 9.63, 3.78], [4.46, 8.2, 4.49], [6.69, 6.78, 5.13], [4.46, 5.35, 5.81], [6.68, 9.15, 6.48], [4.46, 7.73, 7.15], [6.68, 6.3, 7.82], [4.46, 10.1, 8.48], [6.68, 8.67, 9.18], [4.47, 7.27, 9.82], [6.69, 5.82, 10.52], [4.48, 9.63, 11.11], [6.7, 8.18, 12.01], [4.46, 6.76, 12.34], [4.43, 9.33, 13.62], [6.65, 5.48, 13.9], [4.5, 6.98, 14.88], [6.71, 8.41, 15.42], [4.47, 9.84, 16.14], [6.69, 6.03, 16.79], [4.46, 7.48, 17.49], [6.68, 8.89, 18.13], [4.45, 10.32, 18.81], [6.68, 6.52, 19.49], [4.46, 7.95, 20.16], [6.68, 9.38, 20.83], [4.45, 5.58, 21.48], [6.68, 7.01, 22.19], [4.46, 8.42, 22.82], [6.68, 9.87, 23.52], [2.23, 4.0, 13.64]], "top_of_the_easiest_route_A": [[-4.46, 6.32, 0.65], [-2.23, 10.14, 0.96], [-4.46, 8.68, 1.87], [-4.46, 6.07, 24.1], [-2.23, 7.52, 25.01], [-4.46, 8.94, 25.31], [0.0, 1.1, 0.65], [2.23, 4.91, 0.96], [0.0, 3.46, 1.87], [0.0, 0.85, 24.1], [2.23, 2.3, 25.01], [0.0, 3.71, 25.31], [0.0, 6.32, 0.65], [2.23, 10.14, 0.96], [0.0, 8.68, 1.87], [0.0, 6.07, 24.1], [2.23, 7.52, 25.01], [0.0, 8.94, 25.31], [4.46, 6.32, 0.65], [6.68, 10.14, 0.96], [4.46, 8.68, 1.87], [4.46, 6.07, 24.1], [6.68, 7.52, 25.01], [4.46, 8.94, 25.31], [-2.23, 7.26, 2.45], [-4.46, 5.81, 3.14], [-2.23, 9.63, 3.78], [-4.46, 8.2, 4.48], [-2.22, 6.78, 5.13], [-4.46, 5.35, 5.8], [-2.22, 9.15, 6.48], [-4.45, 7.73, 7.15], [-2.22, 6.3, 7.8], [-4.44, 10.09, 8.48], [-2.21, 8.65, 9.19], [-4.46, 7.25, 9.81], [-2.29, 5.78, 10.41], [-4.46, 9.6, 11.1], [-2.23, 8.17, 11.95], [-4.48, 6.74, 12.32], [-4.42, 9.34, 13.62], [-2.29, 5.53, 14.14], [-4.46, 6.99, 14.87], [-2.23, 8.42, 15.47], [-4.46, 9.86, 16.14], [-2.24, 6.04, 16.83], [-4.47, 7.48, 17.49], [-2.23, 8.9, 18.14], [-4.46, 10.32, 18.82], [-2.23, 6.53, 19.5], [-4.46, 7.96, 20.16], [-2.23, 9.38, 20.84], [-4.46, 5.58, 21.48], [-2.23, 7.01, 22.19], [-4.46, 8.42, 22.82], [-2.23, 9.87, 23.52], [2.23, 2.03, 2.45], [0.0, 0.59, 3.14], [2.23, 4.4, 3.78], [0.0, 2.97, 4.49], [2.23, 1.55, 5.13], [0.0, 0.12, 5.81], [2.23, 3.92, 6.48], [0.0, 2.5, 7.16], [2.22, 1.07, 7.82], [0.0, 4.88, 8.48], [2.23, 3.44, 9.18], [0.0, 2.04, 9.83], [2.23, 0.6, 10.5], [0.04, 4.4, 11.1], [2.24, 2.94, 12.02], [0.02, 1.52, 12.33], [-0.03, 4.12, 13.64], [2.22, 0.3, 13.94], [-0.01, 1.77, 14.86], [2.22, 3.19, 15.42], [0.01, 4.62, 16.17], [2.22, 0.82, 16.78], [-0.0, 2.25, 17.49], [2.23, 3.67, 18.14], [0.0, 5.1, 18.82], [2.22, 1.3, 19.49], [-0.0, 2.73, 20.16], [2.23, 4.16, 20.84], [-0.0, 0.36, 21.48], [2.23, 1.79, 22.19], [-0.0, 3.2, 22.82], [2.23, 4.64, 23.52], [2.23, 7.26, 2.45], [0.0, 5.81, 3.14], [2.23, 9.63, 3.78], [0.0, 8.2, 4.48], [2.23, 6.77, 5.13], [0.01, 5.35, 5.81], [2.23, 9.15, 6.47], [0.01, 7.73, 7.14], [2.23, 6.29, 7.82], [0.0, 10.1, 8.48], [2.24, 8.67, 9.16], [0.04, 7.28, 9.81], [2.24, 5.82, 10.51], [0.02, 9.62, 11.13], [2.31, 8.25, 11.95], [0.22, 6.83, 12.44], [-0.03, 9.33, 13.66], [2.26, 5.51, 13.94], [0.0, 6.98, 14.96], [2.22, 8.41, 15.43], [0.0, 9.86, 16.16], [2.24, 6.04, 16.78], [0.0, 7.48, 17.52], [2.22, 8.9, 18.14], [0.0, 10.33, 18.82], [2.23, 6.52, 19.49], [-0.0, 7.96, 20.16], [2.23, 9.38, 20.84], [0.0, 5.58, 21.49], [2.23, 7.01, 22.19], [-0.0, 8.42, 22.82], [2.23, 9.87, 23.52], [6.68, 7.26, 2.45], [4.46, 5.81, 3.14], [6.68, 9.63, 3.78], [4.46, 8.2, 4.48], [6.69, 6.78, 5.13], [4.46, 5.35, 5.81], [6.69, 9.14, 6.47], [4.46, 7.72, 7.14], [6.69, 6.29, 7.83], [4.45, 10.09, 8.45], [6.69, 8.65, 9.18], [4.47, 7.25, 9.8], [6.69, 5.81, 10.54], [4.44, 9.59, 11.08], [6.66, 8.1, 12.02], [4.46, 6.74, 12.33], [4.47, 9.37, 13.64], [6.7, 5.55, 13.97], [4.46, 6.99, 14.86], [6.68, 8.42, 15.48], [4.42, 9.85, 16.17], [6.68, 6.04, 16.79], [4.45, 7.47, 17.48], [6.68, 8.89, 18.15], [4.45, 10.33, 18.82], [6.68, 6.53, 19.49], [4.45, 7.95, 20.16], [6.68, 9.38, 20.84], [4.45, 5.58, 21.48], [6.68, 7.01, 22.19], [4.45, 8.42, 22.82], [6.68, 9.87, 23.52], [-1.52, 5.85, 12.28]]}, "notes_on_the_results": {"doubts": ["For O as an interstitial, in the perfect crystal: its path is nearly flat, and in r²SCAN, PBEsol and RPBE the point that the search took for its top lies under its lowest form, so the energies count from that point, and the barrier is the size of their difference."]}, "run_times": ["search for forms and paths on the learned potential PET-MAD, 26 runs (128 to 153 atoms): 2 to 2,427 s each on 8 vCPUs (AMD EPYC, AMD EPYC 9755, Intel Xeon).", "search for forms and paths on the learned potential PET-MAD, 2 runs (153 atoms): 64 to 4,735 s each on 16 vCPUs (AMD EPYC, AMD EPYC 9755).", "r²SCAN relaxations of forms, paths and saddles in the DFT code, 32 runs (152 to 153 atoms): 28 to 5,660 s each on 16 vCPUs (AMD EPYC, Intel Xeon).", "r²SCAN single point, with a search for lower electronic states, in the DFT code, 16 runs (128 to 153 atoms): 33 to 68 s each on one H100.", "PBEsol stresses of the perfect crystal, for its lattice, in the DFT code (1 atoms): 5 s on 16 vCPUs (AMD EPYC).", "PBEsol single point, with a search for lower electronic states, in the DFT code, 6 runs (129 to 153 atoms): 31 to 45 s each on one H100.", "RPBE stresses of the perfect crystal, for its lattice, in the DFT code (1 atoms): 4 s on 16 vCPUs (AMD EPYC).", "RPBE single point, with a search for lower electronic states, in the DFT code, 5 runs (129 to 153 atoms): 20 to 32 s each on one H100.", "r²SCAN relaxations of forms, paths and saddles in the DFT code, 44 runs (153 atoms): 12 to 210 s each on one H100.", "force constants on the learned potential PET-MAD, from which DFT's optimiser starts, 28 runs (153 atoms): 30 to 79 s each on 8 vCPUs (AMD EPYC, AMD EPYC 9755, Intel Xeon).", "r²SCAN single point, with a search for lower electronic states, in the DFT code, 2 runs (128 to 152 atoms): 411 to 1,646 s each on 16 vCPUs (AMD EPYC, Intel Xeon).", "PBEsol single point, with a search for lower electronic states, in the DFT code, 3 runs (128 to 152 atoms): 219 to 663 s each on 16 vCPUs (AMD EPYC, Intel Xeon).", "RPBE single point, with a search for lower electronic states, in the DFT code, 4 runs (128 to 152 atoms): 174 to 885 s each on 16 vCPUs (AMD EPYC, Intel Xeon).", "r²SCAN relaxations of forms, paths and saddles in the DFT code, 4 runs (128 to 129 atoms): 801 to 2,592 s each on 8 vCPUs (AMD EPYC 9755, Intel Xeon)."]}